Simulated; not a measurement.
{"reaction": "NiCl2 + HI → NiClI + HCl", "what": "Protolysis in the gas: the I of HI takes the place of Cl on Ni, and that leaves with its H.", "about": "One reaction of two uncharged molecules in the gas. The first is a precursor for atomic layer or chemical vapour deposition, a fragment of one or the product of its earlier exchanges, and the other a co-reactant, etchant, by-product or radical that it may meet. Such reactions run where doses overlap, and are only analogues of those on a surface. The reaction was listed by rule, so the same pair may react faster in another way, and its molecules may never have been made. Each is taken as a monomer, though some, such as BH3 and many of Al's, dimerise. Formulas show which atoms are joined, and no multiple bonds.", "method": {"program": "PySCF 2.15.1, in Gaussian basis sets with density fitting. Elements beyond Kr have scalar-relativistic core potentials, and lighter ones no relativity.", "search": "The learned potential OrbMol-v2 searched each molecule's shapes, conformers and spins. It sought the path from random guesses with the bonds half made, and by drawing the free molecules together, and followed each saddle down on both sides. Isomers of one complex are taken to interconvert freely.", "structures": "The lowest few forms of each molecule and the lowest path's saddles were relaxed in ωB97X-D3(BJ), in def2-TZVP with def2-SVP on C and H. So were that path's intermediates, and the reactants' complex and the deepest one where the potential binds them by over 34 kJ/mol, in one whole spin. That functional also gave the harmonic vibrations (by finite differences), the dipoles, the Mayer bond orders and the Hirshfeld charges, whose free atoms are spherical, spin-restricted Hartree–Fock ones.", "energies": "Single points on those structures in def2-TZVPD, with no counterpoise correction. ωB97M-V is the main method, and each molecule has the spin that is lowest in it. Open shells are unrestricted, and so is a singlet saddle, pair's complex or molecule with a partly filled d shell, where ωB97X-D3(BJ) finds that lower. Those states were tested for stability only in that functional, from which the others start. The d⁰ molecules of Cr, Ru and Os were tested too, unless a doubt says otherwise, but are taken as open shells only where all four functionals prefer that by 8 kJ/mol or more, since exact exchange favours it. Other singlet molecules are restricted and untested. r²SCAN has no exact exchange, and usually puts barriers too low. Spin–orbit coupling is left out, but for the levels of free O, OH and halogen atoms, which are from separate first-order PBE0 runs in our DFT code.", "CCSD(T)": "On restricted Hartree–Fock orbitals with a frozen core, in def2-TZVPP, plus MP2's change on going to def2-QZVPP. It isn't extrapolated to a complete basis. Transition metals' outer s and p shells, and the d shells of Ga to Br and In to I, are correlated in these valence bases with no counterpoise correction, which overbinds their saddles and complexes (by up to 26 kJ/mol, or 39%, in a few tests in MP2).", "thermal_terms": "Ideal gases at 1 bar, of rigid rotors with unscaled harmonic vibrations, each in one conformer. The entropy of modes under about 100 cm⁻¹ is damped by Grimme's formula. All the methods share these terms.", "rates": "Transition-state theory from the free reactants over each saddle, with Eckart's tunnelling. That is in series with their meeting, as hard spheres 5 Å across, and with the products' parting, by detailed balance with such a meeting (or for a single product, with its falling apart at kT/h). They're forward rates, in the limit of high pressure, with any complex in a steady state. An error of 10 kJ/mol changes one eightfold at 300 °C. The shared entropies' error can be tenfold too, and isn't in the spread."}, "known_errors": ["Against measurements on small molecules, ωB97M-V missed three of our five marks. Its reaction enthalpies are off by 7 kJ/mol on average (8%) in 27 cases with no transition metal, which passed, and by 20 (24%) in 14 with one, which missed. Its 16 rates of abstraction are off threefold on average, which passed. Its 12 other rates are off twentyfold, and their changes between like cases by 106%, which missed. The worst are its only two of transition metals: Ti(NMe2)4 with NH3 is ten million times too slow, for no known reason, and Fe(CO)4 with H2, which changes spin, 20,000 times too fast. Its 20 activation energies are off by 7 kJ/mol (42%), which missed. In that order CCSD(T), which lacks that Ti case, is off by 6%, 16%, elevenfold, eightfold and 21%. Four more cases have no calculated rate. Nearly all the rates are of silanes and germanes, and none is of Mo, W, Ru, Rh or Ir, nor of an exchange between centres, a silylation, an addition to an oxo or a transfer of O.", "In 47 random cases with a rate, most of them small, a separate search from other random starts gave one over ten times higher in 1 (2%), by 300,000 times, and over ten times lower in 2.", "DFT refines only the potential's lowest saddle for a stage, unless that fails. "], "molecules": {"NiCl2": {"spin": "triplet", "reacting_bonds": ["Ni–Cl 2.07 Å, order 1.15"], "charges_e": ["Ni +0.41"], "dipole_D": 0.01, "symmetry_number": 2}, "HI": {"spin": "singlet", "reacting_bonds": ["H–I 1.61 Å, order 0.99"], "dipole_D": 0.51, "symmetry_number": 1}, "NiClI": {"spin": "triplet", "reacting_bonds": ["Ni–I 2.37 Å, order 1.31"], "charges_e": ["Ni +0.34"], "dipole_D": 0.89, "symmetry_number": 1}, "HCl": {"spin": "singlet", "reacting_bonds": ["H–Cl 1.28 Å, order 0.99"], "dipole_D": 1.26, "symmetry_number": 1}}, "reaction_enthalpy_at_298_K_kJ_mol": {"ωB97M-V": -15.5, "PW6B95-D3(BJ)": -20.6, "PBE0-D3(BJ)": -21.4, "r²SCAN-D4": -22.3, "CCSD(T)": -18.5, "range": "6.8 kJ/mol, 35% of their mean size", "signs": "agree"}, "of_which_zero_point_kJ_mol": 2.4, "reaction_entropy_at_298_K_J_mol_K": 3.5, "ωB97M-V_reaction_free_energy_at_1_bar_kJ_mol": {"100 °C": -16.7, "200 °C": -16.9, "300 °C": -17.1, "400 °C": -17.3}, "paths": [{"whole_spin": "triplet", "tries": 192, "path": "The lowest found. A lower one may exist.", "stages": [{"saddle_between": "the reactants' complex and the products' complex, by descents in DFT", "imaginary_mode_cm-1": "663i", "enthalpy_over_the_free_reactants_at_298_K_kJ_mol": {"ωB97M-V": -18.8, "PW6B95-D3(BJ)": -28.5, "PBE0-D3(BJ)": -39.1, "r²SCAN-D4": -41.3, "range": "22.5 kJ/mol, 70% of their mean size", "signs": "agree"}, "of_which_zero_point_kJ_mol": -2.9, "entropy_at_298_K_J_mol_K": -113.3, "parting": ["Ni–Cl 2.24 Å, order 0.69", "H–I 1.83 Å, order 0.55"], "forming": ["Ni–I 2.59 Å, order 0.67", "H–Cl 1.64 Å, order 0.37"], "charge_on_the_first_reactants_atoms_e": -0.07, "spin_on_them": 1.88, "structure_Å": "Ni 0.00 0.00 0.00; Cl 0.40 2.03 0.87; Cl -0.99 -1.28 -1.32; I 2.45 -0.55 0.65; H 1.75 1.11 0.99"}], "lowest_complexes_found": [{"what": "the products' complex", "enthalpy_over_the_free_reactants_at_298_K_kJ_mol": {"ωB97M-V": -51.6, "PW6B95-D3(BJ)": -53.3, "PBE0-D3(BJ)": -57.8, "r²SCAN-D4": -57.1, "range": "6.2 kJ/mol, 11% of their mean size", "signs": "agree"}, "entropy_at_298_K_J_mol_K": -105.4, "parting": ["Ni–Cl 2.42 Å, order 0.39", "H–I 4.71 Å, order 0.00"], "forming": ["Ni–I 2.41 Å, order 1.19", "H–Cl 1.29 Å, order 0.93"], "charge_on_the_first_reactants_atoms_e": 0.05, "spin_on_them": 1.83}, {"what": "the reactants' complex", "enthalpy_over_the_free_reactants_at_298_K_kJ_mol": {"ωB97M-V": -41.4, "PW6B95-D3(BJ)": -42.7, "PBE0-D3(BJ)": -45.9, "r²SCAN-D4": -44.2, "range": "4.5 kJ/mol, 10% of their mean size", "signs": "agree"}, "entropy_at_298_K_J_mol_K": -105.2, "parting": ["Ni–Cl 2.12 Å, order 1.01", "H–I 1.61 Å, order 0.96"], "forming": ["Ni–I 2.63 Å, order 0.52", "H–Cl 3.25 Å, order 0.00"], "charge_on_the_first_reactants_atoms_e": -0.29, "spin_on_them": 1.9}]}], "rates": {"°C": [100, 200, 300, 400], "log10_rate_constant_cm3_per_molecule_and_s": {"ωB97M-V": [-9.9, -10.2, -10.4, -10.5], "PW6B95-D3(BJ)": [-9.6, -9.6, -9.7, -9.9], "PBE0-D3(BJ)": [-9.6, -9.5, -9.5, -9.5], "r²SCAN-D4": [-9.6, -9.5, -9.5, -9.5], "range": [0.3, 0.7, 0.9, 1.0]}, "ωB97M-V_log10_chance_per_collision": [-0.4, -0.7, -0.9, -1.0], "ωB97M-V_limited_at_300_°C_by": "a saddle", "ωB97M-V_tunnelling_factor_at_the_highest_saddle": [1.0, 1.0, 1.0, 1.0]}, "doubts": ["Some of these results are doubtful; see the notes after them."], "notes_on_the_results": {"doubts": ["Its highest saddle lies below the free reactants in electronic energy, where transition-state theory overstates the rate. No barrier was sought on the way into the complex before it."]}, "run_times": ["search over shapes, conformers and spins, with the learned potential OrbMol-v2, 4 runs (2 to 3 atoms): 7 to 13 s each on 4 vCPUs (AMD EPYC, Intel Xeon).", "ωB97X-D3(BJ) relaxations and vibrations, and single points in four functionals, in PySCF, 2 runs (3 atoms): 596 to 1,220 s each on 16 vCPUs (AMD EPYC).", "ωB97X-D3(BJ) relaxations and vibrations, and single points in four functionals, in PySCF, 2 runs (2 atoms): 8 to 11 s each on 4 vCPUs (AMD EPYC).", "search for a reaction's path, with the learned potential OrbMol-v2, 2 runs (5 atoms): 79 to 194 s each on 16 vCPUs (AMD EPYC).", "ωB97X-D3(BJ) saddle search and vibrations, and single points in four functionals, in PySCF (5 atoms): 1,771 s on 8 vCPUs (AMD EPYC).", "ωB97X-D3(BJ) relaxation of a complex, its vibrations, and single points in four functionals, in PySCF, 2 runs (5 atoms): 631 to 645 s each on 8 vCPUs (AMD EPYC, Intel Xeon).", "CCSD(T) in a triple-zeta basis, and MP2 in that and a quadruple-zeta one, in PySCF (5 atoms): 3,758 s on 16 vCPUs (Intel Xeon).", "CCSD(T) in a triple-zeta basis, and MP2 in that and a quadruple-zeta one, in PySCF, 2 runs (3 atoms): 410 to 543 s each on 8 vCPUs (AMD EPYC).", "CCSD(T) in a triple-zeta basis, and MP2 in that and a quadruple-zeta one, in PySCF, 2 runs (2 atoms): 4 to 5 s each on 4 vCPUs (AMD EPYC)."]}